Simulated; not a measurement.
{"series": "Adsorption of W(CO)6 on rutile TiO₂(110)", "what_changes": "how the surface is ended", "about": "These values are gathered from the members' own records, and the series may have further members that aren't given here. A pair of members is compared in the methods that have both. The methods disagree on it if two put it in opposite orders, each by more than any stated margin, and it's otherwise too close to tell if one is within that margin. Signs are counted likewise. A percentage is null where the mean size is within the margin. Agreement between methods doesn't show that they're right.", "quantities": [{"quantity": "adsorption energy, in eV", "methods_and_checks": ["Plane-wave PAW DFT, with one adsorbate in a periodic slab's cell. A learned potential proposed the poses, r²SCAN+rVV10 relaxed the best, and the other functionals took its lowest structure, which they relaxed again on metals and left as it was elsewhere, so another form may be lower in them. Each value is for the lowest structure found in which the adsorbate stays whole, counted from the clean slab and the free adsorbate, and is negative for binding. A member that reacted in every start, or in effect in its lowest structure, is missing. Reactions weren't searched for and no barrier was calculated, so a member with no remark on a lower product may be only metastable too. Members can also differ in their cell, as each one's coverage shows, and unlike surfaces in their slab's thickness and in how fully they're ended."], "members": [{"member": "bare rutile TiO₂(110)", "note": "0.9 per nm²; O bonded to the surface's Ti at 2.53 Å; its class is unchecked against measurements", "r²SCAN+rVV10": -0.91, "rev-vdW-DF2": -0.66, "RPBE-D3": -0.67, "HSE06-D3": -1.09, "ωB97M-V": -0.96}, {"member": "chlorinated rutile TiO₂(110), with 2.6 terminal Cl and 2.6 bridging Cl per nm²", "note": "0.9 per nm²; O bonded to the surface's Ti at 2.28 Å; its class is unchecked against measurements", "r²SCAN+rVV10": -0.91, "rev-vdW-DF2": -0.69, "RPBE-D3": -0.66, "HSE06-D3": -1.06, "ωB97M-V": -0.98}, {"member": "fluorinated rutile TiO₂(110), with 5.2 terminal F and 5.2 bridging F per nm²", "note": "0.9 per nm²; no bond to the surface; counted from a metastable form of the clean slab; its class is unchecked against measurements; its own record has a doubt", "r²SCAN+rVV10": -0.5, "rev-vdW-DF2": -0.37, "RPBE-D3": -0.46, "HSE06-D3": -0.61}], "agreement": {"margin": 0.05, "all methods": {"on_each_member's_sign": {"agree": 3, "disagree": 0}, "on_each_pair's_order": {"agree": 2, "disagree": 0, "too_close_to_tell": 1}}, "rev-vdW-DF2 against r²SCAN+rVV10": {"on_each_member's_sign": {"agree": 3, "disagree": 0}, "on_each_pair's_order": {"agree": 2, "disagree": 0, "too_close_to_tell": 1}, "mean_difference": 0.2, "mean_absolute_difference_as_percent_of_the_mean_size": 25.9, "mean_absolute_difference_in_changes_between_members_as_percent_of_their_mean_size": 29.3}, "RPBE-D3 against r²SCAN+rVV10": {"on_each_member's_sign": {"agree": 3, "disagree": 0}, "on_each_pair's_order": {"agree": 2, "disagree": 0, "too_close_to_tell": 1}, "mean_difference": 0.177, "mean_absolute_difference_as_percent_of_the_mean_size": 22.8, "mean_absolute_difference_in_changes_between_members_as_percent_of_their_mean_size": 51.2}, "HSE06-D3 against r²SCAN+rVV10": {"on_each_member's_sign": {"agree": 3, "disagree": 0}, "on_each_pair's_order": {"agree": 2, "disagree": 0, "too_close_to_tell": 1}, "mean_difference": -0.147, "mean_absolute_difference_as_percent_of_the_mean_size": 19.0, "mean_absolute_difference_in_changes_between_members_as_percent_of_their_mean_size": 17.1}, "ωB97M-V against r²SCAN+rVV10": {"on_each_member's_sign": {"agree": 2, "disagree": 0}, "on_each_pair's_order": {"agree": 0, "disagree": 0, "too_close_to_tell": 1}, "mean_difference": -0.06, "mean_absolute_difference_as_percent_of_the_mean_size": 6.6, "mean_absolute_difference_in_changes_between_members_as_percent_of_their_mean_size": null}}}]}